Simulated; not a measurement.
{"formula": "Cu5Ge2Te7", "space_group": "C2", "property": "plasma frequency and Fermi velocity", "method": {"name": "r²SCAN+rVV10", "program": "The DFT code and BoltzTraP2 26.3.1", "known_error": "In our tests on 28 metals, its plasma frequencies missed the measured ones by 13% in the median and were mostly too high, most of all in the magnets Fe and FeSn, at 1.7 and 2.6 times the measured."}, "notes": ["BoltzTraP2 interpolated the bands from 432 irreducible k-points. The sums over the Fermi surface are at 300 K, without spin–orbit coupling. The plasma frequency is Drude's, unscreened. All electrons are taken to have one mean free path λ, which isn't calculated. Correlations that make electrons heavier are left out."], "values": {"plasma_frequency_eV": 2.41, "rms_fermi_velocity_1e5_m_per_s": 4.63, "resistivity_times_mean_free_path_1e-16_ohm_m2": 41.9, "lowest_plasma_frequency_eV": 2.1, "highest_plasma_frequency_eV": 2.57, "resistivity_times_mean_free_path_along_best_axis_1e-16_ohm_m2": 37.0, "resistivity_times_mean_free_path_along_worst_axis_1e-16_ohm_m2": 52.4}, "structure": {"cell": {"a": 13.227, "b": 5.932, "c": 9.366, "beta": 98.14}, "sites": [["Cu", "2a", 0, 0, 0], ["Cu", "4c", 0.1438, 0.0088, 0.4303], ["Cu", "4c", 0.2133, 0.5031, 0.1424], ["Ge", "4c", 0.0726, 0.4933, 0.7206], ["Te", "2b", 0, 0.766, 0.5], ["Te", "4c", 0.0766, 0.2427, 0.2117], ["Te", "4c", 0.1459, 0.76, 0.9344], ["Te", "4c", 0.2202, 0.2481, 0.6425]], "relaxed_in": "r²SCAN+rVV10", "starting_structure": "a guess, made by putting other elements into another crystal's structure, and relaxing or resizing it with learned potentials"}, "ground_state": {"method": "r²SCAN+rVV10", "program": "dft", "energy_above_hull_meV_per_atom": 1, "magnetic_order": "none"}, "notes_on_the_results": {"notes": ["The plasma frequency is 2.57 eV along b, 2.53 along [101] and 2.10 at 20° from [10−1], with a root mean square of 2.41. On their own k-mesh, these sums have 0.27 states per eV and atom at the Fermi level.", "The resistivity times λ is 37.0 × 10⁻¹⁶ Ω m² along b, 39.2 at 6° from [101] and 52.4 at 24° from c, with a harmonic mean of 41.9."]}, "run_times": {"this_property": ["r²SCAN+rVV10 single point with band energies, 5 runs (14 atoms, 162 k-points): from 31 s (bands at 58 k-points) to 97 s (bands at 432 k-points) on 16 vCPUs (AMD EPYC), summing to 5.3 min.", "BoltzTraP2, band interpolation and Boltzmann transport, 3 runs (14 atoms): from 3 s (3 bands, 58 irreducible k-points) to 3 s (4 bands, 432 irreducible k-points) on 4 vCPUs (AMD EPYC), summing to 9 s.", "Together these used 86 vCPU-minutes."]}}